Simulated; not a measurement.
{"reaction": "MoCl4 + SiHCl → Mo(SiHCl2)Cl3", "what": "Insertion in the gas: SiHCl inserts into the Mo–Cl bond.", "about": "One reaction of two uncharged molecules in the gas. The first is a precursor for atomic layer or chemical vapour deposition, a fragment of one or the product of its earlier exchanges, and the other a co-reactant, etchant, by-product or radical that it may meet. Such reactions run where doses overlap, and are only analogues of those on a surface. The reaction was listed by rule, so the same pair may react faster in another way, and its molecules may never have been made. Each is taken as a monomer, though some, such as BH3 and many of Al's, dimerise. Formulas show which atoms are joined, and no multiple bonds.", "method": {"program": "PySCF 2.15.1, in Gaussian basis sets with density fitting. Elements beyond Kr have scalar-relativistic core potentials, and lighter ones no relativity.", "search": "The learned potential OrbMol-v2 searched each molecule's shapes, conformers and spins. It sought the path from random guesses with the bonds half made, and by drawing the free molecules together, and followed each saddle down on both sides. Isomers of one complex are taken to interconvert freely.", "structures": "The lowest few forms of each molecule and the lowest path's saddles were relaxed in ωB97X-D3(BJ), in def2-TZVP with def2-SVP on C and H. So were that path's intermediates, and the reactants' complex and the deepest one where the potential binds them by over 34 kJ/mol, in one whole spin. That functional also gave the harmonic vibrations (by finite differences), the dipoles, the Mayer bond orders and the Hirshfeld charges, whose free atoms are spherical, spin-restricted Hartree–Fock ones.", "energies": "Single points on those structures in def2-TZVPD, with no counterpoise correction. ωB97M-V is the main method, and each molecule has the spin that is lowest in it. Open shells are unrestricted, and so is a singlet saddle, pair's complex or molecule with a partly filled d shell, where ωB97X-D3(BJ) finds that lower. Those states were tested for stability only in that functional, from which the others start. The d⁰ molecules of Cr, Ru and Os were tested too, unless a doubt says otherwise, but are taken as open shells only where all four functionals prefer that by 8 kJ/mol or more, since exact exchange favours it. Other singlet molecules are restricted and untested. r²SCAN has no exact exchange, and usually puts barriers too low. Spin–orbit coupling is left out, but for the levels of free O, OH and halogen atoms, which are from separate first-order PBE0 runs in our DFT code.", "CCSD(T)": "On restricted Hartree–Fock orbitals with a frozen core, in def2-TZVPP, plus MP2's change on going to def2-QZVPP. It isn't extrapolated to a complete basis. Transition metals' outer s and p shells, and the d shells of Ga to Br and In to I, are correlated in these valence bases with no counterpoise correction, which overbinds their saddles and complexes (by up to 26 kJ/mol, or 39%, in a few tests in MP2).", "thermal_terms": "Ideal gases at 1 bar, of rigid rotors with unscaled harmonic vibrations, each in one conformer. The entropy of modes under about 100 cm⁻¹ is damped by Grimme's formula. All the methods share these terms.", "rates": "Transition-state theory from the free reactants over each saddle, with Eckart's tunnelling. That is in series with their meeting, as hard spheres 5 Å across, and with the products' parting, by detailed balance with such a meeting (or for a single product, with its falling apart at kT/h). They're forward rates, in the limit of high pressure, with any complex in a steady state. An error of 10 kJ/mol changes one eightfold at 300 °C. The shared entropies' error can be tenfold too, and isn't in the spread."}, "known_errors": ["Against measurements on small molecules, ωB97M-V missed three of our five marks. Its reaction enthalpies are off by 7 kJ/mol on average (8%) in 27 cases with no transition metal, which passed, and by 20 (24%) in 14 with one, which missed. Its 16 rates of abstraction are off threefold on average, which passed. Its 12 other rates are off twentyfold, and their changes between like cases by 106%, which missed. The worst are its only two of transition metals: Ti(NMe2)4 with NH3 is ten million times too slow, for no known reason, and Fe(CO)4 with H2, which changes spin, 20,000 times too fast. Its 20 activation energies are off by 7 kJ/mol (42%), which missed. In that order CCSD(T), which lacks that Ti case, is off by 6%, 16%, elevenfold, eightfold and 21%. Four more cases have no calculated rate. Nearly all the rates are of silanes and germanes, and none is of Mo, W, Ru, Rh or Ir, nor of an exchange between centres, a silylation, an addition to an oxo or a transfer of O.", "In 47 random cases with a rate, most of them small, a separate search from other random starts gave one over ten times higher in 1 (2%), by 300,000 times, and over ten times lower in 2.", "DFT refines only the potential's lowest saddle for a stage, unless that fails. "], "molecules": {"MoCl4": {"spin": "triplet", "other_spins_over_it_kJ_mol": {"singlet, as one determinant that mixes spins (⟨S²⟩ is 1.00 in ωB97M-V), so the pure spin's gap can be twice this": {"ωB97M-V": 33.9, "PW6B95-D3(BJ)": 32.3, "PBE0-D3(BJ)": 35.2, "r²SCAN-D4": 42.2}}, "reacting_bonds": ["Mo–Cl 2.22 Å, order 1.12"], "charges_e": ["Mo +0.61"], "dipole_D": 0.01, "symmetry_number": 12}, "SiHCl": {"spin": "singlet", "dipole_D": 1.05, "symmetry_number": 1}, "Mo(SiHCl2)Cl3": {"spin": "triplet", "other_spins_over_it_kJ_mol": {"singlet, as one determinant that mixes spins (⟨S²⟩ is 1.00 in ωB97M-V), so the pure spin's gap can be twice this": {"ωB97M-V": 37.7, "PW6B95-D3(BJ)": 32.6, "PBE0-D3(BJ)": 34.9, "r²SCAN-D4": 37.2}}, "reacting_bonds": ["Mo–Si 2.44 Å, order 1.02", "Si–Cl 2.05 Å, order 1.16"], "charges_e": ["Mo +0.49", "Si +0.18"], "dipole_D": 1.67, "symmetry_number": 1}}, "the_parted_bond_in_the_product": "Mo–Cl 3.65 Å, order 0.05", "reaction_enthalpy_at_298_K_kJ_mol": {"ωB97M-V": -205.1, "PW6B95-D3(BJ)": -206.7, "PBE0-D3(BJ)": -220.9, "r²SCAN-D4": -218.2, "CCSD(T)": -209.9, "range": "15.8 kJ/mol, 7% of their mean size", "signs": "agree"}, "of_which_zero_point_kJ_mol": 11.1, "reaction_entropy_at_298_K_J_mol_K": -158.9, "ωB97M-V_reaction_free_energy_at_1_bar_kJ_mol": {"100 °C": -145.0, "200 °C": -128.0, "300 °C": -111.0, "400 °C": -94.1}, "paths": [{"whole_spin": "triplet", "tries": 64, "path": "The lowest found. A lower one may exist.", "stages": [{"no_barrier": "On the potential the free reactants can fall together into the product with no barrier. ωB97X-D3(BJ) single points at 26 places on that approach, from -9 to -249 kJ/mol over those molecules in their lowest spins, show none over 4 kJ/mol, though one between two of them wouldn't show, and that functional and basis tend to bind more than ωB97M-V does."}], "lowest_complexes_found": [{"what": "the reactants' complex", "enthalpy_over_the_free_reactants_at_298_K_kJ_mol": {"ωB97M-V": -81.8, "PW6B95-D3(BJ)": -90.5, "PBE0-D3(BJ)": -95.7, "r²SCAN-D4": -91.2, "range": "13.9 kJ/mol, 15% of their mean size", "signs": "agree"}, "entropy_at_298_K_J_mol_K": -156.6, "parting": ["Mo–Cl 2.33 Å, order 0.75"], "forming": ["Mo–Si 3.06 Å, order 0.25", "Si–Cl 2.38 Å, order 0.57"], "other_bonds_between_the_two": ["Mo–H 1.89 Å, order 0.36"], "charge_on_the_first_reactants_atoms_e": 0.04, "spin_on_them": 1.97}]}], "rates": {"no_saddle": "The methods enter only by the reaction's free energy, so their agreement says nothing of the rate's error.", "°C": [100, 200, 300, 400], "log10_rate_constant_cm3_per_molecule_and_s": {"hard spheres": [-9.5, -9.5, -9.4, -9.4]}, "ωB97M-V_log10_chance_per_collision": [0.0, 0.0, 0.0, 0.0], "ωB97M-V_limited_at_300_°C_by": "the reactants' meeting, so this is only a ceiling, and the need to line up can make the real rate far lower"}, "doubts": ["A single product has to lose its energy in collisions, so at a reactor's low pressure the rate can be far lower, or the product may fall apart in another way."], "run_times": ["search over shapes, conformers and spins, with the learned potential OrbMol-v2, 3 runs (3 to 8 atoms): 14 to 35 s each on 4 vCPUs (AMD EPYC).", "ωB97X-D3(BJ) relaxations and vibrations, and single points in four functionals, in PySCF, 2 runs (5 to 8 atoms): 1,090 to 6,923 s each on 16 vCPUs (AMD EPYC).", "ωB97X-D3(BJ) relaxations and vibrations, and single points in four functionals, in PySCF (3 atoms): 33 s on 4 vCPUs (AMD EPYC).", "search for a reaction's path, with the learned potential OrbMol-v2 (8 atoms): 156 s on 16 vCPUs (AMD EPYC).", "ωB97X-D3(BJ) single points along a path, in PySCF (8 atoms): 1,798 s on 8 vCPUs (AMD EPYC).", "ωB97X-D3(BJ) relaxation of a complex, its vibrations, and single points in four functionals, in PySCF (8 atoms): 1,630 s on 8 vCPUs (AMD EPYC).", "CCSD(T) in a triple-zeta basis, and MP2 in that and a quadruple-zeta one, in PySCF (5 atoms): 1,144 s on 16 vCPUs (Intel Xeon).", "CCSD(T) in a triple-zeta basis, and MP2 in that and a quadruple-zeta one, in PySCF (3 atoms): 40 s on 4 vCPUs (AMD EPYC).", "CCSD(T) in a triple-zeta basis, and MP2 in that and a quadruple-zeta one, in PySCF (8 atoms): 8,252 s on 32 vCPUs (AMD EPYC)."]}